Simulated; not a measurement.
{"material": "P6₃/mmc CrSb(0001) on I-42d AgGaTe₂(110)", "family": "metals on semiconductors and insulators", "design": {"substrate": "AgGaTe2", "film": "CrSb", "fit": 1}, "method": "One abrupt interface between two stoichiometric slabs in vacuum, at 0 K, with the film strained to the substrate. Indices are on the axes of each space group's standard setting. Each crystal was relaxed beforehand in r²SCAN+rVV10 in VASP. The learned potential PET-MAD ranked its faces and endings, and with D3 chose the arrangement, and but for magnetic metals and some other magnets set the film's thinning and inner displacements and each slab's far face, which DFT holds as they are. r²SCAN+rVV10 in our DFT code (PAW, 480 eV, dipole correction) relaxed up to 6 Å on each side of the interface, and the same atoms of each slab alone, for up to three pairs of endings. The values are those of the pair with the highest work of separation less the cost of its two cuts, which is the potential's less what the bare slabs gain in DFT. Band edges are those of the unstrained bulk crystals in HSE06, plus any spin–orbit shift from r²SCAN in VASP, lined up by the atoms' potentials in each slab's middle, and followed to the interface along any field there.", "check_against_measurements": {"summary": "The barriers were compared with published measurements on 249 pairs, whatever face was measured and with a pair's two barriers related by its measured gap, and were 0.45 eV off for electrons and 0.53 for holes (root mean square), with the largest misses on wide gaps. Their differences between two substrates under one metal beat predicting none, though for electrons only narrowly without the gaps of over 5 eV, but those between two metals on one substrate didn't: they were 0.44 eV off against 0.38, though 70% of those measured at 0.2 eV or more had the right sign. The works were compared with those of 62 pairs, mostly from liquid drops on ceramics or glass and then raised by 28% (the median by which the solid metals' calculated surface energies exceed their liquids' measured surface tensions), and were 0.76 J/m² too high on average, most of all on nitrides, SiC and diamond, and their differences were worse than predicting none (1.04 against 0.54 J/m²). The dipole is unchecked. Where two metals' barriers were calculated to differ by 0.65 eV or more, the measured difference was typically a third of that, so a ranking of metals is the calculation's, and may not hold in real contacts. The 25 electron barriers that were calculated at 0.6 eV or less, with 1.5 eV or more for holes, were 0.5 eV too low on average. About a fifth of the library was added after this comparison: most of its magnets, ordered alloys and semimetals, every crystal of over 24 atoms, and those with Pr, Nd or a noble gas. Eleven electron barriers with those metals, seven of them Cr's, were then 0.77 eV off, or 0.43 without Cr on BN, which was 2.2 eV too low. Three more were stopped unfinished.", "properties": {"electron barrier": {"bar": "missed, with an error in a change of substrate of 0.63 eV, against a bar of 0.40 and 1.31 for predicting no change", "least_change_taken_as_resolved": "0.65 eV"}, "hole barrier": {"bar": "missed, with an error in a change of substrate of 0.80 eV, against a bar of 0.40 and 1.71 for predicting no change", "least_change_taken_as_resolved": "0.8 eV"}}, "failed": {"a barrier's change between two metals on one substrate": "an error of 0.44 eV, against a bar of 0.40 and 0.38 for predicting no change", "work of separation": "an error in a change of 1.04 J/m², against a bar of 0.45 and 0.54 for predicting no change"}}, "known_limit": "Against measurements of liquid metals on crystals with a gap, this method's works of separation did worse than predicting no change. They are those of ideal, clean faces, and can be many times the measured ones, above all on diamond, SiC and nitrides. Our DFT code often warns that a k-mesh, which is shifted off Γ, lacks the crystal's symmetry. For 107 bulk crystals with that warning, the HSE06 gaps were within 0.1 eV of VASP's. Its effect on the slabs is untested.", "warnings": ["r²SCAN often makes a magnetic metal's moments too large, as it may CrSb's.", "Nothing tests how far the two crystals would react in time, or whether this interface could be grown. Other faces, endings or oxygen contents can give very different values."], "caution": "Some of these results are doubtful; see the notes after them.", "substrate": {"formula": "AgGaTe2", "space_group": "I-42d", "lattice_lengths_A": [6.32, 6.32, 12.068], "face": "(110)", "cells_in_the_ending": 1, "outer_planes_before_relaxing": "AgGaTe₂, AgGaTe₂ at 2.3 Å", "on_the_relaxed_bare_face": "each element's outermost atom lies at a depth of 0.0 Å for Te, 1.2 Å for Ga and 1.2 Å for Ag", "hse06_gap_eV": 1.06, "r2scan_rvv10_gap_without_spin_orbit_coupling_eV": 0.77, "spin_orbit_coupling_included": true, "bare_ionisation_energy_eV": 5.2, "bare_electron_affinity_eV": 4.14}, "film": {"formula": "CrSb", "space_group": "P6_3/mmc", "lattice_lengths_A": [4.161, 4.161, 5.501], "face": "(0001)", "cells_in_the_ending": 1, "outer_planes_before_relaxing": "Cr, Sb at 1.4 Å, Cr at 2.8 Å", "on_the_relaxed_bare_face": "each element's outermost atom lies at a depth of 0.0 Å for Cr and 1.2 Å for Sb", "space_group_note": "The group is that without the spins. The cell was relaxed in a magnetic order of lower symmetry.", "note": "The lattice lengths are the unstrained crystal's, and the bare levels the strained film's.", "bare_work_function_eV": 3.35}, "fit": "7 cells of CrSb(0001) on 2 of AgGaTe₂(110), with [1-100] along [1-11], in 107.9 Å² and 150 atoms; the film is strained by +4.9% and −2.1% in the plane and −1.6% along its normal", "values": {"electron_barrier_eV": 0.6, "hole_barrier_eV": 0.45, "work_of_separation_J_per_m2": 1.49, "shortest_distance_across_A": 2.52, "interface_dipole_eV": -1.4}, "standard_errors": {}, "definitions": {"electron_barrier_eV": "The substrate's conduction edge less the Fermi level.", "hole_barrier_eV": "The Fermi level less the substrate's valence edge.", "work_of_separation_J_per_m2": "The energy to part the interface into two relaxed slabs, with the film still strained.", "shortest_distance_across_A": "The shortest distance between an atom of the substrate and one of the film.", "interface_dipole_eV": "How far joining raises the film's levels against the substrate's, from where a common vacuum level puts them."}, "search": ["the learned potential PET-MAD, with D3's dispersion, relaxed 32 placings of 2 pairs of endings, and has a work of separation of 2.52 J/m² for this one", "AgGaTe₂ ends, before relaxing and in one cell of its face, in AgGaTe₂, AgGaTe₂ at 2.3 Å", "CrSb ends, before relaxing and in one cell of its face, in Cr, Sb at 1.4 Å, Cr at 2.8 Å", "the potential has no spin, and was given V in place of Cr", "in the search, magnetic CrSb kept its bulk's structure throughout"], "other_endings": [], "bonding": "shortest distance across 2.52 Å (Cr–Ga, the film's atom first); contacts within 1.17 times their covalent radii and 0.7 Å of both atoms' shortest: Cr–Ga 5.6 per nm² at 2.52–2.98 Å, Cr–Te 10.2 per nm² at 2.69–2.85 Å, Cr–Ag 6.5 per nm² at 2.71–3.25 Å, Sb–Ag 0.9 per nm² at 3.12 Å", "magnetism": ["bulk CrSb is antiferromagnetic, with 3.4 µB on Cr, which came lowest from 6 collinear starts in VASP's r²SCAN before it was relaxed, by 107 meV for each magnetic atom; longer and non-collinear orders weren't tried, and the real crystal's may differ", "in our DFT code's spheres, which differ from VASP's, its magnetic atoms nearest the interface have 3.2 to 3.6 µB on Cr, against 3.8 µB on Cr at the bare face; inside the slab they have 3.2 µB on Cr", "CrSb's cells are counted as magnetic ones, and its slab's moments needn't cancel", "with spins started as in the bulk, the joined cell has 21.4 µB, and its parts 27.6"], "moments_of_the_structures_atoms_bohr_magnetons": [-0.0, -0.0, 0.0, -0.0, -0.0, -0.0, 0.0, 0.0, 0.0, -0.0, 0.0, -0.0, -0.0, 0.0, -0.0, 0.0, -0.0, 0.0, 0.0, 0.0, 0.0, -0.0, 0.0, 0.0, 0.0, 0.0, 0.0, -0.0, 0.0, 0.0, -0.0, 0.01, -0.02, 0.01, 0.02, 0.02, -0.07, 0.02, 0.09, -0.12, -0.0, -0.0, -0.0, -0.0, -0.0, -0.0, 0.0, 0.0, 0.0, -0.0, 0.0, -0.0, 0.0, 0.0, -0.0, -0.0, -0.0, -0.0, -0.0, 0.0, 0.0, -0.0, 0.0, 0.0, 0.0, 0.0, 0.0, -0.0, 0.0, 0.0, -0.0, 0.0, -0.0, 0.0, 0.02, 0.02, -0.11, 0.01, -0.03, -0.13, -0.28, 3.18, 0.03, -3.25, -0.02, 3.2, 0.0, -3.21, 0.03, 3.4, -0.28, 3.18, 0.03, -3.25, -0.02, 3.22, -0.0, -3.25, -0.02, 3.59, -0.28, 3.18, 0.03, -3.25, -0.02, 3.19, 0.0, -3.24, 0.04, 3.15, -0.28, 3.18, 0.03, -3.25, -0.02, 3.21, 0.0, -3.3, -0.02, 3.43, -0.28, 3.18, 0.03, -3.25, -0.02, 3.19, 0.0, -3.17, 0.02, 3.44, -0.28, 3.18, 0.03, -3.26, -0.02, 3.2, -0.01, -3.26, -0.01, 3.44, -0.28, 3.18, 0.03, -3.25, -0.02, 3.2, -0.0, -3.18, -0.01, 3.49], "structure": {"cell_A": [[7.508, 0.0, 0.0], [3.13, 14.364, 0.0], [0.0, 0.0, 48.0]], "symbols": "Te Ag Ga Te Te Ag Ga Te Te Ag Ga Te Te Ag Ga Te Te Ag Ga Te Te Ag Ga Te Te Ag Ga Te Te Ag Ga Te Te Ag Ga Te Te Ag Ga Te Te Ag Ga Te Te Ag Ga Te Te Ag Ga Te Te Ag Ga Te Te Ag Ga Te Te Ag Ga Te Te Ag Ga Te Te Ag Ga Te Te Ag Ga Te Te Ag Ga Te Sb Cr Sb Cr Sb Cr Sb Cr Sb Cr Sb Cr Sb Cr Sb Cr Sb Cr Sb Cr Sb Cr Sb Cr Sb Cr Sb Cr Sb Cr Sb Cr Sb Cr Sb Cr Sb Cr Sb Cr Sb Cr Sb Cr Sb Cr Sb Cr Sb Cr Sb Cr Sb Cr Sb Cr Sb Cr Sb Cr Sb Cr Sb Cr Sb Cr Sb Cr Sb Cr", "substrate_atoms": 80, "positions_from_the_learned_potential_A": [[6.35, 6.2, 6.83], [3.17, 0.16, 8.05], [6.06, 3.99, 7.98], [3.78, 2.85, 7.44], [7.63, 2.63, 9.55], [3.36, 14.11, 9.39], [2.58, 3.6, 9.64], [2.8, 6.22, 9.75], [3.82, 2.63, 11.78], [6.41, 3.59, 11.86], [3.75, 0.0, 11.86], [6.58, 6.35, 11.94], [2.82, 6.35, 14.01], [2.66, 3.59, 14.09], [7.51, 0.0, 14.09], [7.58, 2.63, 14.17], [6.48, 6.22, 16.25], [3.75, -0.0, 16.32], [6.41, 3.59, 16.32], [3.92, 2.76, 16.4], [7.67, 2.76, 18.48], [0.0, 0.0, 18.56], [2.66, 3.59, 18.56], [2.73, 6.22, 18.64], [3.82, 2.63, 20.71], [6.41, 3.59, 20.79], [3.75, 0.0, 20.79], [6.58, 6.35, 20.87], [2.78, 6.46, 23.11], [2.86, 3.7, 23.09], [7.49, 0.05, 22.98], [7.8, 2.63, 23.0], [6.9, 6.22, 24.63], [2.11, 7.27, 25.9], [6.55, 3.65, 25.02], [4.12, 2.79, 25.43], [8.03, 3.95, 27.36], [0.97, 0.44, 27.78], [4.57, 2.43, 28.09], [4.3, 6.59, 27.62], [4.16, 13.38, 6.83], [8.49, 7.34, 8.05], [3.88, 11.17, 7.98], [9.1, 10.04, 7.44], [5.44, 9.81, 9.55], [5.55, 6.93, 9.39], [7.9, 10.78, 9.64], [8.12, 13.4, 9.75], [9.14, 9.81, 11.78], [4.22, 10.77, 11.86], [9.07, 7.18, 11.86], [4.39, 13.53, 11.94], [8.14, 13.53, 14.01], [7.98, 10.77, 14.09], [5.32, 7.18, 14.09], [5.39, 9.81, 14.17], [4.29, 13.4, 16.25], [1.56, 7.18, 16.32], [4.22, 10.77, 16.32], [9.24, 9.94, 16.4], [5.48, 9.94, 18.48], [5.32, 7.18, 18.56], [7.98, 10.77, 18.56], [8.05, 13.4, 18.64], [9.14, 9.81, 20.71], [4.22, 10.77, 20.79], [9.07, 7.18, 20.79], [4.39, 13.53, 20.87], [8.11, 13.58, 23.0], [7.9, 10.81, 22.95], [5.23, 7.29, 22.94], [5.29, 9.91, 23.2], [4.15, 13.5, 25.21], [6.85, 14.36, 25.42], [3.79, 10.86, 25.15], [8.87, 9.96, 25.44], [4.37, 10.65, 27.73], [7.15, 6.64, 27.33], [8.17, 8.8, 27.98], [7.87, 12.86, 27.67], [6.98, 6.63, 41.17], [5.82, 4.57, 39.81], [8.32, 4.57, 38.46], [5.82, 4.57, 37.11], [6.98, 6.63, 35.75], [5.82, 4.57, 34.4], [8.32, 4.57, 33.05], [5.82, 4.57, 31.69], [6.98, 6.63, 30.34], [5.82, 4.57, 28.99], [3.14, 8.68, 41.17], [1.98, 6.63, 39.81], [4.48, 6.63, 38.46], [1.98, 6.63, 37.11], [3.14, 8.68, 35.75], [1.98, 6.63, 34.4], [4.48, 6.63, 33.05], [1.98, 6.63, 31.69], [3.14, 8.68, 30.34], [1.98, 6.63, 28.99], [2.96, 12.78, 41.17], [9.31, 10.73, 39.81], [4.3, 10.73, 38.46], [9.31, 10.73, 37.11], [2.96, 12.78, 35.75], [9.31, 10.73, 34.4], [4.3, 10.73, 33.05], [9.31, 10.73, 31.69], [2.96, 12.78, 30.34], [9.31, 10.73, 28.99], [6.81, 10.73, 41.17], [5.64, 8.68, 39.81], [8.15, 8.68, 38.46], [5.64, 8.68, 37.11], [6.81, 10.73, 35.75], [5.64, 8.68, 34.4], [8.15, 8.68, 33.05], [5.64, 8.68, 31.69], [6.81, 10.73, 30.34], [5.64, 8.68, 28.99], [7.16, 2.52, 41.17], [6.0, 0.47, 39.81], [0.99, 0.47, 38.46], [6.0, 0.47, 37.11], [7.16, 2.52, 35.75], [6.0, 0.47, 34.4], [0.99, 0.47, 33.05], [6.0, 0.47, 31.69], [7.16, 2.52, 30.34], [6.0, 0.47, 28.99], [3.5, 0.47, 41.17], [5.47, 12.78, 39.81], [7.97, 12.78, 38.46], [5.47, 12.78, 37.11], [3.5, 0.47, 35.75], [5.47, 12.78, 34.4], [7.97, 12.78, 33.05], [5.47, 12.78, 31.69], [3.5, 0.47, 30.34], [5.47, 12.78, 28.99], [3.32, 4.57, 41.17], [2.16, 2.52, 39.81], [4.66, 2.52, 38.46], [2.16, 2.52, 37.11], [3.32, 4.57, 35.75], [2.16, 2.52, 34.4], [4.66, 2.52, 33.05], [2.16, 2.52, 31.69], [3.32, 4.57, 30.34], [2.16, 2.52, 28.99]], "relaxed_positions_A": [[6.35, 6.2, 6.83], [3.17, 0.16, 8.05], [6.06, 3.99, 7.98], [3.78, 2.85, 7.44], [7.63, 2.63, 9.55], [3.36, 14.11, 9.39], [2.58, 3.6, 9.64], [2.8, 6.22, 9.75], [3.82, 2.63, 11.78], [6.41, 3.59, 11.86], [3.75, 0.0, 11.86], [6.58, 6.35, 11.94], [2.82, 6.35, 14.01], [2.66, 3.59, 14.09], [7.51, 0.0, 14.09], [7.58, 2.63, 14.17], [6.48, 6.22, 16.25], [3.75, 0.0, 16.32], [6.41, 3.59, 16.32], [3.92, 2.76, 16.4], [7.67, 2.76, 18.48], [0.0, 0.0, 18.56], [2.66, 3.59, 18.56], [2.73, 6.22, 18.64], [3.82, 2.63, 20.71], [6.41, 3.59, 20.79], [3.75, 0.0, 20.79], [6.58, 6.35, 20.87], [2.81, 6.38, 23.05], [2.8, 3.62, 23.1], [7.49, 0.04, 22.98], [7.71, 2.63, 23.06], [6.89, 6.17, 24.66], [2.27, 7.19, 25.84], [6.46, 3.62, 25.13], [4.03, 2.74, 25.52], [8.0, 3.92, 27.37], [0.97, 0.41, 27.71], [4.52, 2.46, 28.16], [4.38, 6.57, 27.61], [4.16, 13.38, 6.83], [8.49, 7.34, 8.05], [3.88, 11.17, 7.98], [9.1, 10.04, 7.44], [5.44, 9.81, 9.55], [5.55, 6.93, 9.39], [7.9, 10.78, 9.64], [8.12, 13.4, 9.75], [9.14, 9.81, 11.78], [4.22, 10.77, 11.86], [9.07, 7.18, 11.86], [4.39, 13.53, 11.94], [8.14, 13.53, 14.01], [7.98, 10.77, 14.09], [5.32, 7.18, 14.09], [5.39, 9.81, 14.17], [4.29, 13.4, 16.25], [1.56, 7.18, 16.32], [4.22, 10.77, 16.32], [9.24, 9.94, 16.4], [5.48, 9.94, 18.48], [5.32, 7.18, 18.56], [7.98, 10.77, 18.56], [8.05, 13.4, 18.64], [9.14, 9.81, 20.71], [4.22, 10.77, 20.79], [9.07, 7.18, 20.79], [4.39, 13.53, 20.87], [8.12, 13.55, 22.97], [7.82, 10.81, 22.89], [5.25, 7.26, 22.96], [5.24, 9.89, 23.22], [4.17, 13.5, 25.18], [6.89, 14.31, 25.38], [3.78, 10.86, 25.21], [8.92, 9.8, 25.26], [4.47, 10.73, 27.77], [7.31, 6.78, 27.36], [8.42, 8.99, 27.89], [8.07, 12.97, 27.66], [7.04, 6.66, 41.32], [5.87, 4.61, 39.97], [8.38, 4.61, 38.61], [5.87, 4.61, 37.26], [7.04, 6.66, 35.91], [5.87, 4.61, 34.55], [8.3, 4.58, 33.19], [5.82, 4.62, 31.82], [7.09, 6.67, 30.48], [5.83, 4.58, 29.05], [3.19, 8.71, 41.32], [2.03, 6.66, 39.97], [4.53, 6.66, 38.61], [2.03, 6.66, 37.26], [3.19, 8.71, 35.91], [2.03, 6.66, 34.55], [4.47, 6.63, 33.18], [2.03, 6.65, 31.8], [3.21, 8.78, 30.46], [2.06, 6.66, 29.04], [3.01, 12.81, 41.32], [9.36, 10.76, 39.97], [4.35, 10.76, 38.61], [9.36, 10.76, 37.26], [3.01, 12.81, 35.91], [9.36, 10.76, 34.55], [4.32, 10.71, 33.17], [9.4, 10.79, 31.82], [3.17, 12.95, 30.5], [9.49, 10.94, 29.06], [6.86, 10.76, 41.32], [5.7, 8.71, 39.97], [8.2, 8.71, 38.61], [5.7, 8.71, 37.26], [6.86, 10.76, 35.91], [5.7, 8.71, 34.55], [8.16, 8.68, 33.17], [5.72, 8.7, 31.79], [7.01, 10.74, 30.41], [5.68, 8.63, 29.0], [7.21, 2.55, 41.32], [6.05, 0.5, 39.97], [1.05, 0.5, 38.61], [6.05, 0.5, 37.26], [7.21, 2.55, 35.91], [6.05, 0.5, 34.55], [1.0, 0.45, 33.19], [6.02, 0.5, 31.86], [7.17, 2.6, 30.59], [6.07, 0.53, 29.17], [3.55, 0.5, 41.32], [5.52, 12.81, 39.97], [8.02, 12.81, 38.61], [5.52, 12.81, 37.26], [3.55, 0.5, 35.91], [5.52, 12.81, 34.55], [7.98, 12.76, 33.2], [5.57, 12.8, 31.82], [3.57, 0.58, 30.46], [5.68, 12.83, 29.04], [3.37, 4.61, 41.32], [2.21, 2.55, 39.97], [4.71, 2.55, 38.61], [2.21, 2.55, 37.26], [3.37, 4.61, 35.91], [2.21, 2.55, 34.55], [4.64, 2.52, 33.21], [2.18, 2.55, 31.86], [3.38, 4.55, 30.41], [1.99, 2.46, 29.17]], "largest_force_eV_per_A": 0.075}, "notes_on_the_results": {"warnings": ["The joined cell has rearranged, moving an atom of Ga in AgGaTe₂ by 2.3 Å, and another search could end elsewhere.", "The crystals have begun to react or mix, and the values include that. These atoms have lost at least half of their shortest bonds to their own crystal, and are bonded to the other: 2 Ga of AgGaTe₂ (from Te to Cr) and 2 Te of AgGaTe₂ (from Ga to Cr)."]}, "run_times": ["structure search with the learned potential PET-MAD and D3 (150 atoms): 365 s on 16 vCPUs (AMD EPYC).", "r²SCAN+rVV10 potentials and edges of a bulk crystal in our DFT code (8 atoms): 8 s on 16 vCPUs (AMD EPYC).", "HSE06 band edges of a bulk crystal in our DFT code (8 atoms): 13 s on 16 vCPUs (AMD EPYC).", "r²SCAN+rVV10 relaxation of a slab in our DFT code, 3 runs (70 to 150 atoms): 128 to 3,264 s each on 16 vCPUs (Intel Xeon).", "r²SCAN+rVV10 single point of a slab in our DFT code (150 atoms): 345 s on 60 vCPUs (Intel Xeon).", "r²SCAN+rVV10 single point of a slab in our DFT code, 2 runs (70 to 80 atoms): 95 to 97 s each on 16 vCPUs (Intel Xeon)."]}